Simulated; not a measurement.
{"property": "local vibrational modes of a defect", "host": "α-quartz SiO₂", "formula": "SiO2", "defect": "N on a site of O paired with Sn on a site of Si", "symbol": "N_O–Sn_Si", "charge": "-1", "space_group_of_the_host": "P3_221", "series": ["Local modes of N on a site of O paired with another defect, in α-quartz SiO₂", "Local modes of N_O–Sn_Si in α-quartz SiO₂, by charge", "Local modes of N_O–Sn_Si(-1) across hosts"], "method": "Every value is calculated by DFT, and not measured, in the plane-wave PAW program VASP 6.6.1, and is in the meta-GGA r²SCAN unless it's under another method's name. The cell has 72 sites, on the lattice of r²SCAN in our DFT code, with one mean-value k-point, a cutoff of 500 eV and the PAW files N_GW_new, O_GW_new, Si and Sn_d. Its charge has a uniform background, and its forces no correction for that. Each run began with a rough one in PBEsol, from neutral atoms, whose mismatch in charge can set off a BRMIX warning there. The form and spin that it starts from were the lowest at this charge in HSE06, in a search of many sites, shapes and spins in our DFT code, on an earlier build, in which this charge is stable for some Fermi levels. That leaves out states whose carrier spreads into the host's bands. Such a search misses a lower form in about 4% of cases. r²SCAN relaxed that start, and moved the light atom (N#1) by ±0.02 Å along three axes. The other force constants began as the perfect supercell's in r²SCAN, with guessed springs for new bonds. Those that a local mode needs were then calculated, by further moves along it, until at least 95% of it lay along calculated moves. That analysis is by our own code. To compare methods, the screened hybrid HSE06 and the GGAs PBEsol and RPBE were each set to relax the defect in that cell, and to move one light atom there along its stiffest axis. All keep that one lattice. Each method's own would change its values. There is no dispersion term, spin–orbit coupling, temperature or zero-point expansion of the lattice.", "lab_check": "For modes of heavier atoms, r²SCAN passed a check against 45 measured lines in semiconductors, with none in an oxide. It found no mode for one. Its harmonic values of the rest were 2.0% off on average and 9% at worst, and its changes between defects in one host were 8% off, with the right sign in 269 of the 270 that were over 3%. HSE06 was about 2% off, and PBEsol and RPBE 3 to 4% too low. Over both H and heavier atoms, 45 isotope shifts were 4.6% off. Most of the measured lines were read in abstracts, reviews and tables, and no mode in a gap of the host's bands was among them.", "known_error": "In 95 defects in oxides, nitrides and other crystals with wide gaps, a cell of about twice this size changed local modes by 0.5% on average and 2.6% at most, but for one that relaxed otherwise. A 2×2×2 k-mesh changed those of about 120 defects by 0.2% on average and 3% at most. Harder PAW files at 950 eV changed 115 defects' modes by 0.5% on average and 7% at most. Moving every atom changed three defects' by at most 0.2%. A mode near a band's edge can count as local in one cell and not in another, and one can be missed if it's weakly localised, above all in a gap, or if it lies mostly on a displaced neighbour. Under 1,000 cm⁻¹ HSE06's values, which come from its forces, are now and then rough. ", "definitions": "A local mode here lies outside the perfect crystal's phonon bands (over 1% above their top, or in a gap and 2.5% clear of them), and has at least 30% of its kinetic energy on the light atoms and their neighbours. The defect's other atoms may have modes of their own, which are given apart, and only where they were calculated and lie over 2% above the bands. The point group is that of the atoms within about 3 Å of the defect, to 0.05 Å. Modes that it makes degenerate are given as one, at their mean, since the cell's shape and its k-points can split them, and can lower the point group too. Wavenumbers are harmonic unless they're called anharmonic, and are for each element's commonest isotope. Whether a mode shows in infrared absorption or Raman scattering isn't calculated. A light atom's force constants and own wavenumbers are with every other atom held, along its three principal axes, and aren't lines of a spectrum. Its quartiles are those of the wavenumbers among which its kinetic energy along that axis is shared once all atoms move. Inside the host's bands these are rough, since they rest mostly on the perfect crystal's force constants, and are no sharp lines. A small v is a vacancy.", "structure_in_r²SCAN": {"shape": "One Sn lies on a 4-fold site of Si, with 1 N at 1.90 Å and 3 O at 1.95 to 1.97 Å. One N lies 0.63 Å from a 2-fold site of O, with 1 Si at 1.64 Å and 1 Sn at 1.90 Å. Those two atoms are 1.90 Å apart.", "point_group": "C1", "atoms_Å": {"N#1": "0.000 0.000 0.000", "Si#2": "0.658 -0.718 1.318", "Sn#3": "-1.808 -0.385 -0.451"}, "largest_force_left_eV/Å": 0.004}, "electrons_in_r²SCAN": {"net_spin_μB": 0, "least_gap_within_one_spin_at_the_k_point_eV": 4.24, "energies_of_other_net_spins_above_it_unrelaxed_eV": {"2 μB": 4.09}}, "top_of_the_host's_phonon_bands_in_r²SCAN": "1226 cm⁻¹, from the force constants of a perfect cell of 144 sites. Those lack the long-range field of the longest longitudinal optical waves, which may lie higher, or in a gap. Without that field a gap among the optical bands can also close, and a mode in it then isn't listed.", "local_modes": "In r²SCAN none was found about N#1, whose motion is shared among the host's own modes, or only weakly localised.", "light_atoms_in_r²SCAN": [{"atom": "N#1", "neighbours_Å": {"Si#2": 1.639, "Sn#3": 1.903}, "angle_between_them_°": 119, "principal_axes": [{"axis": "-0.75 0.18 -0.64", "force_constant_eV/Å²": 52.0, "own_wavenumber_cm⁻¹": 1005, "quartiles_cm⁻¹": [1060, 1090, 1130]}, {"axis": "0.59 0.61 -0.52", "force_constant_eV/Å²": 16.6, "own_wavenumber_cm⁻¹": 568, "quartiles_cm⁻¹": [420, 550, 700]}, {"axis": "-0.30 0.77 0.56", "force_constant_eV/Å²": 3.04, "own_wavenumber_cm⁻¹": 243, "quartiles_cm⁻¹": [110, 190, 290]}]}], "own_wavenumber_of_N#1_along_its_stiffest_axis": {"by_method_cm⁻¹": {"r²SCAN": 1005, "HSE06": 1025, "PBEsol": 964, "RPBE": 959}, "methods'_range_as_%_of_their_mean": 6.7}, "bonds_by_method_Å": {"N#1–Si#2": {"r²SCAN": 1.639, "HSE06": 1.633, "PBEsol": 1.652, "RPBE": 1.653}}, "host_crystal": {"primitive_cell_Å": ["4.9192 0.0000 0.0000", "-2.4596 4.2602 0.0000", "0.0000 0.0000 5.4160"], "supercell_matrices": {"72 sites": [[-1, -2, -1], [1, 2, -1], [2, 0, -1]]}}, "run_times": ["r²SCAN relaxation, force constants and local modes, in VASP, in the small cell (72 atoms): 812 s on 16 vCPUs (AMD EPYC).", "HSE06 relaxation and displacements, in VASP, in the small cell (72 atoms): 2,714 s on 16 vCPUs (AMD EPYC).", "PBEsol relaxation and displacements, in VASP, in the small cell (72 atoms): 407 s on 16 vCPUs (AMD EPYC).", "RPBE relaxation and displacements, in VASP, in the small cell (72 atoms): 366 s on 16 vCPUs (AMD EPYC).", "r²SCAN single point at another spin, in VASP, in the small cell (72 atoms): 96 s on 16 vCPUs (AMD EPYC)."]}